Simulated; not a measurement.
{"property": "how strain changes a point defect's energies", "host": "cuprite Cu2O", "formula": "Cu2O", "defect": "Zn on a site of Cu paired with an interstitial H", "symbol": "Zn_Cu–H_i", "method": "Plane-wave PAW DFT, in a supercell of 120 sites with one k-point away from Γ, Gaussian smearing of 0.01 eV and no symmetry, at 0 K and without vibrations, dispersion or spin–orbit coupling. Each charge starts from its own lowest site, structure and spin, which a search of many sites, rebonded shapes and random moves had found in r²SCAN and HSE06, without strain and with an older build. HSE06 relaxed the atoms to 0.005 eV/Å without strain, and to 0.01 at each strain of the series. DD-r²SCAN and r²SCAN each moved the atoms again, without strain. Each method has its own lattice and elastic constants, and its cutoff's middle is 510 eV in HSE06, 570 eV in DD-r²SCAN and 570 eV in r²SCAN. DD-r²SCAN is a dielectric-dependent global hybrid on r²SCAN, whose 12.1% of exact exchange is the inverse of r²SCAN's optical permittivity. Each relaxed cell was searched for lower electronic states, with an open shell's net spin held. A strained one starts from the unstrained structure and magnetic order, so another form may come lower under strain. Dipoles come from the stress less the perfect supercell's, averaged over the defect's own symmetry. Charged formation energies have Kumagai and Oba's correction, with r²SCAN's static permittivity and its slope in the strain. Their dipoles take the band edge's own slope, in place of the program's estimated offset.", "known_error": "Against measurements, and as a share of their mean size, HSE06 missed the volumes of 12 dopants in Si, Ge, GaAs and diamond by 20% on average, the pressure shifts of 16 levels in Si, Ge, GaAs and InP by 19%, and the traceless dipoles of 6 defects in Si and diamond by 26%, with every clear sign right. Most of those levels' shifts are largely the band's own. No other host was checked, and so no oxide or nitride.", "definitions": "Strain and stress are positive in tension. The conventional cell's a lies along x and its b in the plane of x and y, and tensors are listed as xx, yy, zz, yz, xz and xy. The elastic dipole is minus the formation energy's slope in the strain, with the atoms' chemical potentials fixed. The relaxation volume is that energy's slope in the pressure, where 1 Å³ is 6.24 meV/GPa. It's the crystal's change of volume at a fixed number of sites. An atom's listed neighbours are only its nearest, and may leave out bonds that are over about a tenth longer. A charged defect's values depend on where its electrons go, and have the Fermi level tied to the valence band's top unless they name the conduction band. Where a strain splits either edge, dipoles and slopes take its mean, while the series takes the highest valence state and the lowest conduction one. Under biaxial strain the crystal is a film on the named plane with a free face, and under uniaxial stress a bar along the named direction with free sides, both by linear elasticity. Slopes are for the printed orientation under each equivalent plane or direction. The series takes at each sign the one that lowers the energy most, as if the defect could turn. Each charge is oriented and turned by itself, so the difference of two charges' printed slopes needn't be a level's. The values hold only for the printed form and its copies under the host's symmetry. Any form on an unlike site or along an unlike bond wasn't strained, though it can lie close in energy and have slopes of the other sign.", "notes": ["By the search it can also take the charge +2, at which it wasn't strained.", "All the methods share a supercell and k-point that needn't have the host's symmetry. Where an unpaired electron has nearly equal orbitals to choose from, that can pick one or turn the dipole.", "At a biaxial strain of -2% in HSE06, the charge -1 may have changed its form, as an atom moved 0.40 Å."], "host_crystal": {"space_group": "Pn-3m", "a_b_c_Å": {"HSE06": [4.282, 4.282, 4.282], "DD-r²SCAN": [4.249, 4.249, 4.249], "r²SCAN": [4.247, 4.247, 4.247]}, "volume_per_atom_Å3": {"HSE06": 13.08, "DD-r²SCAN": 12.78, "r²SCAN": 12.77}, "bulk_modulus_GPa": {"HSE06": 114, "DD-r²SCAN": 126, "r²SCAN": 128}, "elastic_constants_in_HSE06_GPa": {"C11": 127, "C12": 108, "C44": 13}, "band_gap_eV": {"HSE06": 1.97, "DD-r²SCAN": 1.83, "r²SCAN": 0.79}, "gap_under_pressure_meV_per_GPa": {"HSE06": 23.9, "DD-r²SCAN": 20.7, "r²SCAN": 18.2}, "dipole_to_add_per_unit_charge_for_the_conduction_band_in_HSE06_eV": [2.7, 2.7, 2.7, 0.0, 0.0, 0.0]}, "states": [{"charge": 1, "net_spin_μB": 1, "structure_in_HSE06": {"point_group_within_0.04_Å": "1", "in_words": "One H lies between the sites, with 2 Cu at 1.76 to 1.77 Å, 1 Zn at 1.84 Å and 1 Cu at 2.00 Å. One Zn has 1 H at 1.84 Å and 2 O at 1.88 to 1.89 Å, and lies 0.15 Å from a site of Cu, which in the perfect crystal has 2 neighbours at a mean 1.85 Å. The largest moments, in μB, are 0.28 on Cu, 0.27 on Cu and 0.10 on Cu.", "nearest_atoms_Å": ["Zn 0.51 -0.57 0.51", "H -0.51 0.57 -0.51", "Cu -1.46 1.64 0.53", "Cu 0.53 1.64 -1.47", "O 1.64 0.41 1.64", "O -0.45 -1.89 -0.46", "Cu -1.55 -0.77 -1.57"]}, "Bader_charges_and_volumes_in_HSE06": "H -0.33 e and 5.0 Å³; Zn +1.13 e and 11.9 Å³; the perfect host's Cu +0.58 e and 14.2 Å³; the perfect host's O -1.16 e and 10.9 Å³", "elastic_dipole_eV": {"HSE06": [3.0, 5.0, 3.1, 0.3, 0.7, 0.2], "DD-r²SCAN": [2.8, 4.7, 2.9, 0.3, 0.6, 0.2], "r²SCAN": [2.5, 4.1, 2.4, 0.3, 0.4, 0.1]}, "relaxation_volume_Å3": {"HSE06": 5.2, "DD-r²SCAN": 4.4, "r²SCAN": 3.8}, "relaxation_volume_with_the_Fermi_level_at_the_conduction_band_Å3": {"HSE06": 9.0, "DD-r²SCAN": 7.7, "r²SCAN": 6.7}, "slopes_of_the_formation_energy": {"meV_per_%_of_biaxial_strain": {"(0 0 1)": {"HSE06": -28, "DD-r²SCAN": -25, "r²SCAN": -25}, "(0 1 0)": {"HSE06": 23, "DD-r²SCAN": 25, "r²SCAN": 22}, "(1 0 0)": {"HSE06": -29, "DD-r²SCAN": -26, "r²SCAN": -21}}, "meV_per_%_of_strain_under_uniaxial_stress": {"[1 1 0], [0 1 1]": {"HSE06": -13, "DD-r²SCAN": -11, "r²SCAN": -8}, "[1 0 1]": {"HSE06": -1, "DD-r²SCAN": -1, "r²SCAN": -2}, "[1 0 -1]": {"HSE06": 17, "DD-r²SCAN": 16, "r²SCAN": 11}, "[1 -1 0], [0 1 -1]": {"HSE06": -6, "DD-r²SCAN": -3, "r²SCAN": -1}}}}, {"charge": 0, "net_spin_μB": 0, "structure_in_HSE06": {"point_group_within_0.1_Å": "m", "in_words": "One Zn has 1 H at 1.63 Å and 2 O at 1.92 to 1.95 Å, and lies 0.33 Å from a site of Cu, which in the perfect crystal has 2 neighbours at a mean 1.85 Å. One H lies between the sites, with 1 Zn at 1.63 Å and 3 Cu at 1.92 to 2.00 Å. The host's other largest moves are O by 0.32 Å.", "nearest_atoms_Å": ["Zn -0.46 -0.49 -0.46", "H 0.46 0.49 0.46", "O -1.70 0.29 -1.71", "Cu -0.65 1.68 1.49", "Cu 1.49 1.68 -0.66", "O 0.38 -2.04 0.38", "Cu 1.49 -0.89 1.49", "O 0.42 2.87 0.42"]}, "Bader_charges_and_volumes_in_HSE06": "Zn +1.06 e and 12.3 Å³; H -0.40 e and 5.4 Å³", "elastic_dipole_eV": {"HSE06": [3.0, 5.3, 3.0, 0.1, 0.2, 0.1], "DD-r²SCAN": [2.4, 4.8, 2.4, 0.1, 0.3, 0.1], "r²SCAN": [1.9, 4.3, 1.9, 0.1, 0.4, 0.1]}, "relaxation_volume_Å3": {"HSE06": 5.3, "DD-r²SCAN": 4.1, "r²SCAN": 3.4}, "slopes_of_the_formation_energy": {"meV_per_%_of_biaxial_strain": {"(0 0 1), (1 0 0)": {"HSE06": -32, "DD-r²SCAN": -30, "r²SCAN": -29}, "(0 1 0)": {"HSE06": 30, "DD-r²SCAN": 37, "r²SCAN": 38}}, "meV_per_%_of_strain_under_uniaxial_stress": {"[1 1 0], [0 1 1]": {"HSE06": -12, "DD-r²SCAN": -10, "r²SCAN": -8}, "[1 0 1]": {"HSE06": 7, "DD-r²SCAN": 6, "r²SCAN": 1}, "[1 0 -1]": {"HSE06": 13, "DD-r²SCAN": 15, "r²SCAN": 14}, "[1 -1 0], [0 1 -1]": {"HSE06": -10, "DD-r²SCAN": -8, "r²SCAN": -4}}}}, {"charge": -1, "net_spin_μB": 1, "structure_in_HSE06": {"point_group_within_0.04_Å": "1", "in_words": "One Zn has 2 O at 1.89 to 2.00 Å, 2 Cu at 2.48 to 2.57 Å and 1 Cu at 2.74 Å, and lies 0.44 Å from a site of Cu, which in the perfect crystal has 2 neighbours at a mean 1.85 Å. One H lies between the sites, with 2 Cu at 1.58 to 1.66 Å and 1 Cu at 1.89 Å. One O lies between the sites, with 2 Cu at 1.84 to 1.98 Å and 1 Zn at 1.89 Å. A site of O, which in the perfect crystal has 4 neighbours at a mean 1.85 Å, is empty, with 1 Cu at 1.45 Å, 1 Zn at 1.72 Å and 2 Cu at 1.91 to 1.99 Å from its middle. The host's other largest moves are Cu by 0.55 Å, Cu by 0.53 Å, O by 0.37 Å and Cu by 0.34 Å. The largest moments, in μB, are 0.28 on Cu, 0.15 on Cu and 0.12 on Zn.", "nearest_atoms_Å": ["Zn 0.91 0.44 1.10", "H -1.89 -0.75 -0.13", "O 0.93 0.63 -0.78", "Cu -1.03 0.34 -0.89", "Cu -0.96 -1.20 1.16", "Cu 1.41 -1.00 -1.48", "Cu -3.23 -1.35 -1.31", "O 2.14 1.78 1.92", "Cu 1.02 -1.36 2.93", "O 2.43 2.00 -2.56", "Cu -1.01 0.69 3.04"]}, "Bader_charges_and_volumes_in_HSE06": "Zn +0.80 e and 12.6 Å³; H -0.33 e and 4.8 Å³; O -1.21 e and 11.5 Å³", "elastic_dipole_eV": {"HSE06": [-0.7, -3.0, -0.6, -0.8, -1.5, 1.6], "DD-r²SCAN": [-3.4, -5.7, -3.5, -0.8, -1.3, 1.7], "r²SCAN": [-5.0, -7.3, -5.2, -0.8, -1.0, 1.5]}, "relaxation_volume_Å3": {"HSE06": -2.0, "DD-r²SCAN": -5.3, "r²SCAN": -7.3}, "relaxation_volume_with_the_Fermi_level_at_the_conduction_band_Å3": {"HSE06": -5.9, "DD-r²SCAN": -8.7, "r²SCAN": -10.2}, "slopes_of_the_formation_energy": {"meV_per_%_of_biaxial_strain": {"(0 0 1)": {"HSE06": 27, "DD-r²SCAN": 30, "r²SCAN": 31}, "(0 1 0)": {"HSE06": -38, "DD-r²SCAN": -31, "r²SCAN": -25}, "(1 0 0)": {"HSE06": 25, "DD-r²SCAN": 33, "r²SCAN": 38}}, "meV_per_%_of_strain_under_uniaxial_stress": {"[1 1 0]": {"HSE06": -13, "DD-r²SCAN": -16, "r²SCAN": -18}, "[1 0 1]": {"HSE06": 7, "DD-r²SCAN": 9, "r²SCAN": 11}, "[1 0 -1]": {"HSE06": -33, "DD-r²SCAN": -27, "r²SCAN": -21}, "[1 -1 0]": {"HSE06": 31, "DD-r²SCAN": 33, "r²SCAN": 30}, "[0 1 1]": {"HSE06": 19, "DD-r²SCAN": 21, "r²SCAN": 20}, "[0 1 -1]": {"HSE06": -2, "DD-r²SCAN": -3, "r²SCAN": -4}}}}], "levels": [{"transition": "(+1/0)", "above_the_valence_band_eV": {"HSE06": 0.57, "DD-r²SCAN": 0.49, "r²SCAN": 0.05}, "growth_of_its_distance_from_the_valence_band_meV_per_GPa": {"HSE06": 0, "DD-r²SCAN": -2, "r²SCAN": -3}, "growth_of_its_distance_from_the_conduction_band_meV_per_GPa": {"HSE06": 23, "DD-r²SCAN": 23, "r²SCAN": 21}}, {"transition": "(0/-1)", "notes": ["In HSE06 and r²SCAN it lies outside the gap."], "above_the_valence_band_eV": {"HSE06": 2.14, "DD-r²SCAN": 1.7, "r²SCAN": 0.83}, "growth_of_its_distance_from_the_valence_band_meV_per_GPa": {"HSE06": -46, "DD-r²SCAN": -59, "r²SCAN": -67}, "growth_of_its_distance_from_the_conduction_band_meV_per_GPa": {"HSE06": 69, "DD-r²SCAN": 79, "r²SCAN": 85}}], "agreement_of_the_methods": "Each of the defect's volumes and slopes has 3 methods. Of the 26 that aren't close to zero, they agree on every sign, and their range is a median 29% of the largest size. They agree on the order of the charges' volumes.", "series_in_HSE06": {"hydrostatic_pressure": {"volume_change_%": [-1.5, 0.0, 1.5], "pressure_GPa": [1.77, 0.0, -1.64], "band_gap_eV": [2.007, 1.966, 1.925], "charge_+1": {"change_in_formation_energy_meV": [55, 0, -55], "the_same_at_the_conduction_band_meV": [97, 0, -96], "mean_distance_from_H_to_its_2_nearest_Cu_Å": [1.768, 1.767, 1.766], "mean_distance_from_Zn_to_its_1_nearest_H_Å": [1.83, 1.838, 1.841]}, "charge_0": {"change_in_formation_energy_meV": [54, 0, -57], "mean_distance_from_Zn_to_its_1_nearest_H_Å": [1.624, 1.63, 1.635], "mean_distance_from_H_to_its_1_nearest_Zn_Å": [1.624, 1.63, 1.635]}, "charge_-1": {"change_in_formation_energy_meV": [-33, 0, 11], "mean_distance_from_Zn_to_its_2_nearest_O_Å": [1.94, 1.946, 1.951], "mean_distance_from_H_to_its_2_nearest_Cu_Å": [1.615, 1.618, 1.621]}, "(+1/0)_above_the_valence_band_eV": [0.571, 0.572, 0.57], "(0/-1)_above_the_valence_band_eV": [2.057, 2.212], "notes": ["At -1.5%, 0 and +1.5%, (0/-1) lies in the conduction band, so the charge -1 isn't stable in the gap there, though the supercell holds it."]}, "biaxial_strain_on_(0 0 1)_unless_another_is_named": {"strain_%": [-2.0, -1.0, 0.0, 1.0, 2.0], "stress_GPa": [-1.04, -0.52, 0.0, 0.51, 1.02], "volume_change_per_unit_strain": 0.3, "band_gap_eV": [1.921, 1.945, 1.966, 1.904, 1.847], "rise_of_the_valence_top_beyond_its_mean_slope_meV": [54, 27, 0, 51, 96], "charge_+1": {"plane": ["(0 1 0)", "(0 1 0)", null, "(1 0 0)", "(1 0 0)"], "change_in_formation_energy_meV": [14, 6, 0, 23, 41], "the_same_at_the_conduction_band_meV": [-30, -15, 0, -38, -78], "mean_distance_from_H_to_its_2_nearest_Cu_Å": [1.767, 1.767, 1.767, 1.768, 1.769], "mean_distance_from_Zn_to_its_1_nearest_H_Å": [1.835, 1.835, 1.838, 1.84, 1.843]}, "charge_0": {"plane": ["(0 1 0)", "(0 1 0)", null, "(0 0 1)", "(0 0 1)"], "change_in_formation_energy_meV": [-59, -30, 0, -32, -64], "mean_distance_from_Zn_to_its_1_nearest_H_Å": [1.626, 1.628, 1.63, 1.631, 1.633], "mean_distance_from_H_to_its_1_nearest_Zn_Å": [1.626, 1.628, 1.63, 1.631, 1.633]}, "charge_-1": {"plane": ["(0 0 1)", "(0 0 1)", null, "(0 1 0)", "(0 1 0)"], "change_in_formation_energy_meV": [-111, -54, 0, -92, -180], "mean_distance_from_Zn_to_its_2_nearest_O_Å": [1.938, 1.943, 1.946, 1.947, 1.948], "mean_distance_from_H_to_its_2_nearest_Cu_Å": [1.617, 1.616, 1.618, 1.622, 1.625]}, "(+1/0)_above_the_valence_band_eV": [0.499, 0.536, 0.572, 0.517, 0.468], "notes": ["At -2%, -1%, 0, +1% and +2%, (0/-1) lies in the conduction band, so the charge -1 isn't stable in the gap there, though the supercell holds it."]}, "uniaxial_stress_along_[1 1 0]_unless_another_is_named": {"strain_%": [-1.0, 0.0, 1.0], "stress_GPa": [-0.35, 0.0, 0.35], "volume_change_per_unit_strain": 0.1, "band_gap_eV": [1.945, 1.966, 1.945], "rise_of_the_valence_top_beyond_its_mean_slope_meV": [23, 0, 17], "charge_+1": {"direction": ["[1 0 -1]", null, "[0 1 1]"], "change_in_formation_energy_meV": [6, 0, 5], "the_same_at_the_conduction_band_meV": [-14, 0, -16], "mean_distance_from_H_to_its_2_nearest_Cu_Å": [1.759, 1.767, 1.767], "mean_distance_from_Zn_to_its_1_nearest_H_Å": [1.839, 1.838, 1.839]}, "charge_0": {"direction": ["[1 0 -1]", null, "[1 1 0]"], "change_in_formation_energy_meV": [-13, 0, -12], "mean_distance_from_Zn_to_its_1_nearest_H_Å": [1.63, 1.63, 1.63], "mean_distance_from_H_to_its_1_nearest_Zn_Å": [1.63, 1.63, 1.63]}, "charge_-1": {"direction": ["[1 -1 0]", null, "[1 0 -1]"], "change_in_formation_energy_meV": [-53, 0, -50], "mean_distance_from_Zn_to_its_2_nearest_O_Å": [1.946, 1.946, 1.947], "mean_distance_from_H_to_its_2_nearest_Cu_Å": [1.617, 1.618, 1.617]}, "(+1/0)_above_the_valence_band_eV": [0.553, 0.572, 0.556], "notes": ["At -1%, 0 and +1%, (0/-1) lies in the conduction band, so the charge -1 isn't stable in the gap there, though the supercell holds it."]}}, "run_times": ["HSE06 relaxation and search for lower states of the perfect supercell, in the DFT code (120 atoms): 37 s on one H200.", "HSE06 relaxation and search for lower states, in the DFT code, 3 runs (121 atoms): 41 to 53 s each on one H100.", "HSE06 relaxations and searches for lower states under strain of the perfect supercell, in the DFT code, 6 runs (120 atoms): 63 to 123 s each on one H200.", "HSE06 relaxations and searches for lower states under strain of the perfect supercell, in the DFT code, 2 runs (120 atoms): 69 to 118 s each on one H100.", "HSE06 relaxations and searches for lower states under strain, in the DFT code, 3 runs (121 atoms): 225 to 261 s each on one H100.", "DD-r²SCAN relaxation and search for lower states of the perfect supercell, in the DFT code (120 atoms): 50 s on one H100.", "DD-r²SCAN relaxation and search for lower states, in the DFT code, 3 runs (121 atoms): 51 to 53 s each on one H100.", "r²SCAN relaxation and search for lower states of the perfect supercell, in the DFT code (120 atoms): 319 s on 8 vCPUs (AMD EPYC).", "r²SCAN relaxation and search for lower states, in the DFT code, 3 runs (121 atoms): 376 to 845 s each on 8 vCPUs (AMD EPYC 9755)."]}